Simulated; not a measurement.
{"material": "Fm-3m NdSe(100) on Fm-3m Na₂O(110)", "family": "metals on semiconductors and insulators", "design": {"substrate": "Na2O", "film": "NdSe", "fit": 1}, "method": "One abrupt interface between two stoichiometric slabs in vacuum, at 0 K, with the film strained to the substrate. Indices are on the axes of each space group's standard setting. Each crystal was relaxed beforehand in r²SCAN+rVV10 in VASP. The learned potential PET-MAD ranked its faces and endings, and with D3 chose the arrangement, and but for magnetic metals and some other magnets set the film's thinning and inner displacements and each slab's far face, which DFT holds as they are. r²SCAN+rVV10 in our DFT code (PAW, 480 eV, dipole correction) relaxed up to 6 Å on each side of the interface, and the same atoms of each slab alone, for up to three pairs of endings. The values are those of the pair with the highest work of separation less the cost of its two cuts, which is the potential's less what the bare slabs gain in DFT. Band edges are those of the unstrained bulk crystals in HSE06, plus any spin–orbit shift from r²SCAN in VASP, lined up by the atoms' potentials in each slab's middle, and followed to the interface along any field there.", "check_against_measurements": {"summary": "The barriers were compared with published measurements on 249 pairs, whatever face was measured and with a pair's two barriers related by its measured gap, and were 0.45 eV off for electrons and 0.53 for holes (root mean square), with the largest misses on wide gaps. Their differences between two substrates under one metal beat predicting none, though for electrons only narrowly without the gaps of over 5 eV, but those between two metals on one substrate didn't: they were 0.44 eV off against 0.38, though 70% of those measured at 0.2 eV or more had the right sign. The works were compared with those of 62 pairs, mostly from liquid drops on ceramics or glass and then raised by 28% (the median by which the solid metals' calculated surface energies exceed their liquids' measured surface tensions), and were 0.76 J/m² too high on average, most of all on nitrides, SiC and diamond, and their differences were worse than predicting none (1.04 against 0.54 J/m²). The dipole is unchecked. Where two metals' barriers were calculated to differ by 0.65 eV or more, the measured difference was typically a third of that, so a ranking of metals is the calculation's, and may not hold in real contacts. The 25 electron barriers that were calculated at 0.6 eV or less, with 1.5 eV or more for holes, were 0.5 eV too low on average. About a fifth of the library was added after this comparison: most of its magnets, ordered alloys and semimetals, every crystal of over 24 atoms, and those with Pr, Nd or a noble gas. Eleven electron barriers with those metals, seven of them Cr's, were then 0.77 eV off, or 0.43 without Cr on BN, which was 2.2 eV too low. Three more were stopped unfinished.", "properties": {"electron barrier": {"bar": "missed, with an error in a change of substrate of 0.63 eV, against a bar of 0.40 and 1.31 for predicting no change", "least_change_taken_as_resolved": "0.65 eV"}, "hole barrier": {"bar": "missed, with an error in a change of substrate of 0.80 eV, against a bar of 0.40 and 1.71 for predicting no change", "least_change_taken_as_resolved": "0.8 eV"}}, "failed": {"a barrier's change between two metals on one substrate": "an error of 0.44 eV, against a bar of 0.40 and 0.38 for predicting no change", "work of separation": "an error in a change of 1.04 J/m², against a bar of 0.45 and 0.54 for predicting no change"}}, "warnings": ["The 4f electrons of Nd are held in the core, as for a trivalent atom, by pslibrary's PAW files with an added f projector that was set by agreement with VASP.", "Nothing tests how far the two crystals would react in time, or whether this interface could be grown. Other faces, endings or oxygen contents can give very different values."], "caution": "Some of these results are doubtful; see the notes after them.", "substrate": {"formula": "Na2O", "space_group": "Fm-3m", "lattice_lengths_A": [5.461, 5.461, 5.461], "face": "(110)", "cells_in_the_ending": 1, "outer_planes_before_relaxing": "Na₂O, Na₂O at 1.9 Å", "on_the_relaxed_bare_face": "each element's outermost atom lies at a depth of 0.0 Å for Na and 0.2 Å for O", "hse06_gap_eV": 3.59, "r2scan_rvv10_gap_without_spin_orbit_coupling_eV": 2.64, "spin_orbit_coupling_included": false, "bare_ionisation_energy_eV": 4.77, "bare_electron_affinity_eV": 1.18}, "film": {"formula": "NdSe", "space_group": "Fm-3m", "lattice_lengths_A": [5.956, 5.956, 5.956], "face": "(100)", "cells_in_the_ending": 1, "outer_planes_before_relaxing": "NdSe, NdSe at 3.0 Å", "on_the_relaxed_bare_face": "each element's outermost atom lies at a depth of 0.0 Å for Se and 0.4 Å for Nd", "note": "The lattice lengths are the unstrained crystal's, and the bare levels the strained film's.", "bare_work_function_eV": 2.52}, "fit": "6 cells of NdSe(100) on 5 of Na₂O(110), with [01-3] along [1-11], in 105.4 Å² and 198 atoms; the film is strained by +2.5% and −3.4% in the plane and +0.3% along its normal", "values": {"electron_barrier_eV": 0.25, "hole_barrier_eV": 3.34, "work_of_separation_J_per_m2": 1.02, "shortest_distance_across_A": 2.17, "interface_dipole_eV": 1.09}, "standard_errors": {}, "definitions": {"electron_barrier_eV": "The substrate's conduction edge less the Fermi level.", "hole_barrier_eV": "The Fermi level less the substrate's valence edge.", "work_of_separation_J_per_m2": "The energy to part the interface into two relaxed slabs, with the film still strained.", "shortest_distance_across_A": "The shortest distance between an atom of the substrate and one of the film.", "interface_dipole_eV": "How far joining raises the film's levels against the substrate's, from where a common vacuum level puts them."}, "search": ["the learned potential PET-MAD, with D3's dispersion, relaxed 32 placings, and has a work of separation of 1.20 J/m² for this one", "Na₂O ends, before relaxing and in one cell of its face, in Na₂O, Na₂O at 1.9 Å", "NdSe ends, before relaxing and in one cell of its face, in NdSe, NdSe at 3.0 Å", "the potential has no spin, and was given La in place of Nd"], "other_endings": [], "bonding": "shortest distance across 2.17 Å (Nd–O, the film's atom first); contacts within 1.17 times their covalent radii and 0.7 Å of both atoms' shortest: Nd–O 3.8 per nm² at 2.17–2.19 Å, Se–Na 5.7 per nm² at 2.90–3.15 Å, Nd–Na 3.8 per nm² at 3.55–3.76 Å", "structure": {"cell_A": [[-7.723, 5.461, 0.0], [-3.862, -10.922, 0.0], [0.0, 0.0, 43.2]], "symbols": "Na Na O Na Na O Na Na O Na Na O Na Na O Na Na O Na Na O Na Na O Na Na O Na Na O Na Na O Na Na O Na Na O Na Na O Na Na O Na Na O Na Na O Na Na O Na Na O Na Na O Na Na O Na Na O Na Na O Na Na O Na Na O Na Na O Na Na O Na Na O Na Na O Na Na O Na Na O Na Na O Na Na O Na Na O Na Na O Na Na O Na Na O Na Na O Na Na O Na Na O Na Na O Na Na O Na Na O Na Na O Na Na O Na Na O Na Na O Na Na O Na Na O Na Na O Nd Se Nd Se Nd Se Nd Se Nd Se Nd Se Nd Se Nd Se Nd Se Nd Se Nd Se Nd Se Nd Se Nd Se Nd Se Nd Se Nd Se Nd Se Nd Se Nd Se Nd Se Nd Se Nd Se Nd Se", "substrate_atoms": 150, "positions_from_the_learned_potential_A": [[-7.72, -1.47, 6.74], [-7.72, -4.0, 6.74], [-5.79, -2.73, 6.9], [-5.79, -4.1, 8.72], [-5.79, -1.36, 8.72], [-7.72, -5.46, 8.63], [-7.72, -1.37, 10.63], [-7.72, -4.09, 10.63], [-5.79, -2.73, 10.64], [-5.79, -4.1, 12.55], [-5.79, -1.37, 12.55], [-7.72, -5.46, 12.55], [-7.72, -1.37, 14.48], [-7.72, -4.1, 14.48], [-5.79, -2.73, 14.48], [-5.79, -4.1, 16.41], [-5.79, -1.37, 16.41], [-7.72, -5.46, 16.41], [-7.72, -1.37, 18.34], [-7.72, -4.1, 18.34], [-5.79, -2.73, 18.34], [-5.76, -4.12, 20.33], [-5.76, -1.43, 20.23], [-7.72, -5.43, 20.39], [-7.79, -1.41, 21.97], [-7.84, -4.01, 22.2], [-5.83, -2.91, 22.34], [-5.63, -4.45, 24.22], [-6.33, -1.62, 24.16], [-6.91, -6.41, 24.72], [-7.72, 3.99, 6.74], [-7.72, 1.46, 6.74], [-5.79, 2.73, 6.9], [-5.79, 1.36, 8.72], [-9.65, -6.82, 8.72], [-7.72, -0.0, 8.63], [-7.72, 4.09, 10.63], [-7.72, 1.37, 10.63], [-5.79, 2.73, 10.64], [-5.79, 1.37, 12.55], [-5.79, 4.1, 12.55], [-7.72, 0.0, 12.55], [-7.72, 4.1, 14.48], [-7.72, 1.37, 14.48], [-5.79, 2.73, 14.48], [-5.79, 1.37, 16.41], [-9.65, -6.83, 16.41], [-7.72, 0.0, 16.41], [-7.72, 4.1, 18.34], [-7.72, 1.37, 18.34], [-5.79, 2.73, 18.34], [-5.81, 1.26, 20.09], [-9.57, -6.82, 20.31], [-7.72, -0.0, 20.18], [-7.61, 4.0, 22.16], [-7.66, 1.39, 21.95], [-5.66, 2.79, 22.4], [-5.96, 1.14, 24.06], [-9.2, -6.93, 24.41], [-7.73, -0.01, 23.6], [-3.86, -1.47, 6.74], [-3.86, -4.0, 6.74], [-1.93, -2.73, 6.9], [-1.93, -4.1, 8.72], [-1.93, -1.36, 8.72], [-3.86, -5.46, 8.63], [-3.86, -1.37, 10.63], [-3.86, -4.09, 10.63], [-1.93, -2.73, 10.64], [-1.93, -4.1, 12.55], [-1.93, -1.37, 12.55], [-3.86, -5.46, 12.55], [-3.86, -1.37, 14.48], [-3.86, -4.1, 14.48], [-1.93, -2.73, 14.48], [-1.93, -4.1, 16.41], [-1.93, -1.37, 16.41], [-3.86, -5.46, 16.41], [-3.86, -1.37, 18.34], [-3.86, -4.1, 18.34], [-1.93, -2.73, 18.34], [-1.96, -4.04, 20.22], [-1.97, -1.34, 20.32], [-3.82, -5.44, 20.31], [-4.04, -1.37, 22.36], [-3.67, -4.06, 22.36], [-1.88, -2.53, 22.33], [-1.36, -3.81, 24.16], [-2.05, -1.01, 24.24], [-3.37, -4.93, 24.61], [-7.72, -6.93, 6.74], [-3.86, 1.46, 6.74], [-5.79, -8.19, 6.9], [-1.93, 1.36, 8.72], [-5.79, -6.82, 8.72], [-3.86, -0.0, 8.63], [-7.72, -6.83, 10.63], [-3.86, 1.37, 10.63], [-5.79, -8.19, 10.64], [-5.79, -9.56, 12.55], [-5.79, -6.83, 12.55], [-3.86, 0.0, 12.55], [-7.72, -6.83, 14.48], [-3.86, 1.37, 14.48], [-5.79, -8.19, 14.48], [-1.93, 1.37, 16.41], [-5.79, -6.83, 16.41], [-3.86, 0.0, 16.41], [-7.72, -6.83, 18.34], [-3.86, 1.37, 18.34], [-5.79, -8.19, 18.34], [-5.73, -9.57, 20.18], [-5.86, -6.8, 20.18], [-3.9, -0.02, 20.31], [-7.45, -6.73, 22.36], [-3.87, 1.58, 21.81], [-5.8, -8.19, 22.13], [-2.99, 1.78, 24.35], [-4.89, -7.41, 24.3], [-4.32, -0.39, 24.6], [-3.86, -6.93, 6.74], [-3.86, -9.46, 6.74], [-9.65, -2.73, 6.9], [-9.65, -4.1, 8.72], [-9.65, -1.36, 8.72], [-7.72, 5.46, 8.63], [-3.86, -6.83, 10.63], [-3.86, -9.55, 10.63], [-9.65, -2.73, 10.64], [-9.65, -4.1, 12.55], [-9.65, -1.37, 12.55], [-3.86, -10.92, 12.55], [-3.86, -6.83, 14.48], [-3.86, -9.56, 14.48], [-9.65, -2.73, 14.48], [-9.65, -4.1, 16.41], [-9.65, -1.37, 16.41], [0.0, 0.0, 16.41], [-3.86, -6.83, 18.34], [-3.86, -9.56, 18.34], [-9.65, -2.73, 18.34], [-9.73, -4.1, 20.32], [-9.64, -1.27, 20.1], [-7.72, 5.44, 20.38], [-3.86, -7.03, 21.82], [-4.14, -9.66, 22.36], [-9.8, -2.79, 22.41], [-10.15, -3.96, 24.43], [-9.55, -1.08, 24.06], [-4.72, -9.89, 24.74], [-1.93, -1.77, 36.12], [-6.76, 2.78, 36.46], [-6.76, 2.78, 33.25], [-1.94, -1.77, 33.21], [-1.92, -1.79, 30.21], [-6.76, 2.78, 30.3], [-6.77, 2.77, 27.44], [-1.92, -1.88, 27.01], [-3.86, -7.23, 36.12], [-8.69, -2.68, 36.46], [-8.69, -2.68, 33.25], [-3.87, -7.23, 33.21], [-3.86, -7.24, 30.24], [-8.7, -2.67, 30.3], [-8.68, -2.65, 27.43], [-3.91, -7.3, 27.16], [-5.8, -3.59, 36.12], [-2.9, -4.5, 36.46], [-2.9, -4.5, 33.25], [-5.8, -3.59, 33.21], [-5.81, -3.57, 30.2], [-2.92, -4.5, 30.04], [-3.02, -4.61, 26.75], [-5.82, -3.47, 26.97], [-7.73, 0.05, 36.12], [-4.83, -0.86, 36.46], [-4.83, -0.86, 33.25], [-7.73, 0.05, 33.21], [-7.73, 0.05, 30.18], [-4.81, -0.86, 30.04], [-4.71, -0.75, 26.75], [-7.72, 0.06, 26.98], [-3.86, 1.87, 36.12], [-4.83, -9.96, 36.46], [-4.83, -9.96, 33.25], [-3.87, 1.87, 33.21], [-3.87, 1.88, 30.26], [-4.84, -9.97, 30.12], [-4.78, -10.04, 26.94], [-3.83, 1.94, 27.19], [-9.66, -5.41, 36.12], [-6.76, -6.32, 36.46], [-6.76, -6.32, 33.25], [-9.66, -5.41, 33.21], [-9.66, -5.41, 30.21], [-6.75, -6.31, 30.11], [-6.83, -6.25, 26.91], [-9.66, -5.4, 27.01]], "relaxed_positions_A": [[-7.72, -1.47, 6.74], [-7.72, -4.0, 6.74], [-5.79, -2.73, 6.9], [-5.79, -4.1, 8.72], [-5.79, -1.36, 8.72], [-7.72, -5.46, 8.63], [-7.72, -1.37, 10.63], [-7.72, -4.09, 10.63], [-5.79, -2.73, 10.64], [-5.79, -4.1, 12.55], [-5.79, -1.37, 12.55], [-7.72, -5.46, 12.55], [-7.72, -1.37, 14.48], [-7.72, -4.1, 14.48], [-5.79, -2.73, 14.48], [-5.79, -4.1, 16.41], [-5.79, -1.37, 16.41], [-7.72, -5.46, 16.41], [-7.72, -1.37, 18.34], [-7.72, -4.1, 18.34], [-5.79, -2.73, 18.34], [-5.76, -4.12, 20.38], [-5.75, -1.41, 20.28], [-7.72, -5.42, 20.34], [-7.79, -1.41, 21.98], [-7.9, -3.99, 22.27], [-5.83, -2.91, 22.34], [-5.73, -4.49, 24.33], [-6.4, -1.63, 24.22], [-6.86, -6.57, 24.83], [-7.72, 3.99, 6.74], [-7.72, 1.46, 6.74], [-5.79, 2.73, 6.9], [-5.79, 1.36, 8.72], [-9.65, -6.82, 8.72], [-7.72, -0.0, 8.63], [-7.72, 4.09, 10.63], [-7.72, 1.37, 10.63], [-5.79, 2.73, 10.64], [-5.79, 1.37, 12.55], [-5.79, 4.1, 12.55], [-7.72, 0.0, 12.55], [-7.72, 4.1, 14.48], [-7.72, 1.37, 14.48], [-5.79, 2.73, 14.48], [-5.79, 1.37, 16.41], [-9.65, -6.83, 16.41], [-7.72, 0.0, 16.41], [-7.72, 4.1, 18.34], [-7.72, 1.37, 18.34], [-5.79, 2.73, 18.34], [-5.78, 1.33, 20.2], [-9.56, -6.81, 20.34], [-7.72, -0.0, 20.15], [-7.55, 4.0, 22.25], [-7.67, 1.41, 21.96], [-5.61, 2.71, 22.26], [-6.0, 1.18, 24.12], [-9.19, -6.88, 24.47], [-7.73, 0.01, 23.59], [-3.86, -1.47, 6.74], [-3.86, -4.0, 6.74], [-1.93, -2.73, 6.9], [-1.93, -4.1, 8.72], [-1.93, -1.36, 8.72], [-3.86, -5.46, 8.63], [-3.86, -1.37, 10.63], [-3.86, -4.09, 10.63], [-1.93, -2.73, 10.64], [-1.93, -4.1, 12.55], [-1.93, -1.37, 12.55], [-3.86, -5.46, 12.55], [-3.86, -1.37, 14.48], [-3.86, -4.1, 14.48], [-1.93, -2.73, 14.48], [-1.93, -4.1, 16.41], [-1.93, -1.37, 16.41], [-3.86, -5.46, 16.41], [-3.86, -1.37, 18.34], [-3.86, -4.1, 18.34], [-1.93, -2.73, 18.34], [-1.98, -4.04, 20.27], [-1.96, -1.33, 20.37], [-3.84, -5.43, 20.27], [-4.04, -1.4, 22.48], [-3.68, -4.03, 22.47], [-1.9, -2.53, 22.33], [-1.33, -3.8, 24.21], [-1.97, -0.95, 24.34], [-3.4, -4.96, 24.66], [-7.72, -6.93, 6.74], [-3.86, 1.46, 6.74], [-5.79, -8.19, 6.9], [-1.93, 1.36, 8.72], [-5.79, -6.82, 8.72], [-3.86, -0.0, 8.63], [-7.72, -6.83, 10.63], [-3.86, 1.37, 10.63], [-5.79, -8.19, 10.64], [-5.79, -9.56, 12.55], [-5.79, -6.83, 12.55], [-3.86, 0.0, 12.55], [-7.72, -6.83, 14.48], [-3.86, 1.37, 14.48], [-5.79, -8.19, 14.48], [-1.93, 1.37, 16.41], [-5.79, -6.83, 16.41], [-3.86, 0.0, 16.41], [-7.72, -6.83, 18.34], [-3.86, 1.37, 18.34], [-5.79, -8.19, 18.34], [-5.72, -9.57, 20.21], [-5.86, -6.8, 20.21], [-3.88, -0.02, 20.28], [-7.49, -6.78, 22.39], [-3.79, 1.46, 21.95], [-5.78, -8.18, 22.09], [-3.06, 1.88, 24.55], [-4.83, -7.46, 24.42], [-4.32, -0.39, 24.66], [-3.86, -6.93, 6.74], [-3.86, -9.46, 6.74], [-9.65, -2.73, 6.9], [-9.65, -4.1, 8.72], [-9.65, -1.36, 8.72], [-7.72, 5.46, 8.63], [-3.86, -6.83, 10.63], [-3.86, -9.55, 10.63], [-9.65, -2.73, 10.64], [-9.65, -4.1, 12.55], [-9.65, -1.37, 12.55], [-3.86, -10.92, 12.55], [-3.86, -6.83, 14.48], [-3.86, -9.56, 14.48], [-9.65, -2.73, 14.48], [-9.65, -4.1, 16.41], [-9.65, -1.37, 16.41], [0.0, 0.0, 16.41], [-3.86, -6.83, 18.34], [-3.86, -9.56, 18.34], [-9.65, -2.73, 18.34], [-9.74, -4.1, 20.34], [-9.66, -1.32, 20.19], [-7.73, 5.43, 20.33], [-3.9, -6.9, 21.93], [-4.09, -9.61, 22.38], [-9.83, -2.71, 22.27], [-10.15, -3.99, 24.48], [-9.49, -1.13, 24.13], [-4.79, -9.8, 24.85], [-1.94, -1.78, 36.11], [-6.76, 2.78, 36.45], [-6.76, 2.77, 33.24], [-1.94, -1.78, 33.19], [-1.93, -1.81, 30.26], [-6.77, 2.78, 30.3], [-6.8, 2.76, 27.44], [-1.94, -1.88, 27.16], [-3.87, -7.24, 36.11], [-8.7, -2.69, 36.45], [-8.69, -2.69, 33.24], [-3.87, -7.24, 33.19], [-3.85, -7.26, 30.29], [-8.69, -2.69, 30.3], [-8.67, -2.69, 27.43], [-3.89, -7.29, 27.3], [-5.8, -3.6, 36.11], [-2.9, -4.51, 36.45], [-2.9, -4.51, 33.24], [-5.8, -3.6, 33.19], [-5.81, -3.57, 30.25], [-2.92, -4.52, 30.13], [-3.06, -4.61, 26.78], [-5.8, -3.51, 27.14], [-7.73, 0.04, 36.11], [-4.83, -0.87, 36.45], [-4.83, -0.87, 33.24], [-7.73, 0.04, 33.19], [-7.73, 0.04, 30.19], [-4.82, -0.86, 30.13], [-4.69, -0.77, 26.78], [-7.73, 0.04, 27.12], [-3.87, 1.86, 36.11], [-4.83, -9.97, 36.45], [-4.83, -9.97, 33.24], [-3.87, 1.86, 33.19], [-3.89, 1.88, 30.3], [-4.85, -9.98, 30.19], [-4.78, -10.02, 27.01], [-3.85, 1.9, 27.34], [-9.66, -5.42, 36.11], [-6.76, -6.33, 36.45], [-6.76, -6.33, 33.24], [-9.66, -5.42, 33.19], [-9.66, -5.42, 30.22], [-6.75, -6.32, 30.19], [-6.82, -6.3, 26.98], [-9.66, -5.43, 27.22]], "largest_force_eV_per_A": 0.045}, "notes_on_the_results": {"known_limit": "Against measurements of liquid metals on crystals with a gap, this method's works of separation did worse than predicting no change. They are those of ideal, clean faces, and can be many times the measured ones, above all on diamond, SiC and nitrides. Our DFT code often warns that a k-mesh, which is shifted off Γ, lacks the crystal's symmetry. For 107 bulk crystals with that warning, the HSE06 gaps were within 0.1 eV of VASP's. Its effect on the slabs is untested. ", "warnings": ["The slab of Na₂O carries a field, by which its levels are put 0.15 eV lower at the interface than in its middle. The values are less sure for that.", "The joined cell has rearranged, moving an atom of O in Na₂O by 1.6 Å, and another search could end elsewhere."]}, "run_times": ["structure search with the learned potential PET-MAD and D3 (198 atoms): 433 s on 16 vCPUs (AMD EPYC).", "r²SCAN+rVV10 potentials and edges of a bulk crystal in our DFT code (3 atoms): 9 s on 16 vCPUs (AMD EPYC).", "HSE06 band edges of a bulk crystal in our DFT code (3 atoms): 6 s on 16 vCPUs (Intel Xeon).", "r²SCAN+rVV10 relaxation of a slab in our DFT code, 3 runs (48 to 198 atoms): 110 to 844 s each on 16 vCPUs (AMD EPYC, Intel Xeon).", "r²SCAN+rVV10 single point of a slab in our DFT code (198 atoms): 595 s on 60 vCPUs (Intel Xeon).", "r²SCAN+rVV10 single point of a slab in our DFT code, 2 runs (48 to 150 atoms): 81 to 201 s each on 16 vCPUs (Intel Xeon)."]}